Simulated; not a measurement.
{"material": "Pm-3n Nb₃Sn(110) on Pnnm FeAs₂(010)", "family": "metals on semiconductors and insulators", "design": {"substrate": "FeAs2", "film": "Nb3Sn", "fit": 1}, "method": "One abrupt interface between two stoichiometric slabs in vacuum, at 0 K, with the film strained to the substrate. Indices are on the axes of each space group's standard setting. Each crystal was relaxed beforehand in r²SCAN+rVV10 in VASP. The learned potential PET-MAD ranked its faces and endings, and with D3 chose the arrangement, and but for magnetic metals and some other magnets set the film's thinning and inner displacements and each slab's far face, which DFT holds as they are. r²SCAN+rVV10 in our DFT code (PAW, 480 eV, dipole correction) relaxed up to 6 Å on each side of the interface, and the same atoms of each slab alone, for up to three pairs of endings. The values are those of the pair with the highest work of separation less the cost of its two cuts, which is the potential's less what the bare slabs gain in DFT. Band edges are those of the unstrained bulk crystals in HSE06, plus any spin–orbit shift from r²SCAN in VASP, lined up by the atoms' potentials in each slab's middle, and followed to the interface along any field there.", "check_against_measurements": {"summary": "The barriers were compared with published measurements on 249 pairs, whatever face was measured and with a pair's two barriers related by its measured gap, and were 0.45 eV off for electrons and 0.53 for holes (root mean square), with the largest misses on wide gaps. Their differences between two substrates under one metal beat predicting none, though for electrons only narrowly without the gaps of over 5 eV, but those between two metals on one substrate didn't: they were 0.44 eV off against 0.38, though 70% of those measured at 0.2 eV or more had the right sign. The works were compared with those of 62 pairs, mostly from liquid drops on ceramics or glass and then raised by 28% (the median by which the solid metals' calculated surface energies exceed their liquids' measured surface tensions), and were 0.76 J/m² too high on average, most of all on nitrides, SiC and diamond, and their differences were worse than predicting none (1.04 against 0.54 J/m²). The dipole is unchecked. Where two metals' barriers were calculated to differ by 0.65 eV or more, the measured difference was typically a third of that, so a ranking of metals is the calculation's, and may not hold in real contacts. The 25 electron barriers that were calculated at 0.6 eV or less, with 1.5 eV or more for holes, were 0.5 eV too low on average. About a fifth of the library was added after this comparison: most of its magnets, ordered alloys and semimetals, every crystal of over 24 atoms, and those with Pr, Nd or a noble gas. Eleven electron barriers with those metals, seven of them Cr's, were then 0.77 eV off, or 0.43 without Cr on BN, which was 2.2 eV too low. Three more were stopped unfinished.", "properties": {"electron barrier": {"bar": "missed, with an error in a change of substrate of 0.63 eV, against a bar of 0.40 and 1.31 for predicting no change", "least_change_taken_as_resolved": "0.65 eV"}, "hole barrier": {"bar": "missed, with an error in a change of substrate of 0.80 eV, against a bar of 0.40 and 1.71 for predicting no change", "least_change_taken_as_resolved": "0.8 eV"}}, "failed": {"a barrier's change between two metals on one substrate": "an error of 0.44 eV, against a bar of 0.40 and 0.38 for predicting no change", "work of separation": "an error in a change of 1.04 J/m², against a bar of 0.45 and 0.54 for predicting no change"}}, "known_limit": "Against measurements of liquid metals on crystals with a gap, this method's works of separation did worse than predicting no change. They are those of ideal, clean faces, and can be many times the measured ones, above all on diamond, SiC and nitrides.", "warnings": ["FeAs₂ is taken to have no magnetic order, and so has no spin here, whether or not r²SCAN would give it a moment.", "Nothing tests how far the two crystals would react in time, or whether this interface could be grown. Other faces, endings or oxygen contents can give very different values."], "caution": "Some of these results are doubtful; see the notes after them.", "substrate": {"formula": "FeAs2", "space_group": "Pnnm", "lattice_lengths_A": [5.241, 5.952, 2.864], "face": "(010)", "cells_in_the_ending": 1, "outer_planes_before_relaxing": "As, Fe at 0.8 Å, As at 1.6 Å, As at 3.0 Å", "on_the_relaxed_bare_face": "each element's outermost atom lies at a depth of 0.0 Å for As and 1.0 Å for Fe", "hse06_gap_eV": 1.32, "r2scan_rvv10_gap_without_spin_orbit_coupling_eV": 0.52, "spin_orbit_coupling_included": true, "bare_ionisation_energy_eV": 5.91, "bare_electron_affinity_eV": 4.59}, "film": {"formula": "Nb3Sn", "space_group": "Pm-3n", "lattice_lengths_A": [5.291, 5.291, 5.291], "face": "(110)", "cells_in_the_ending": 1, "outer_planes_before_relaxing": "Nb₂, Nb₂ at 0.9 Å, Nb₂ at 1.9 Å, Sn₂ at 2.8 Å", "on_the_relaxed_bare_face": "each element's outermost atom lies at a depth of 0.0 Å for Nb and 2.8 Å for Sn", "note": "The lattice lengths are the unstrained crystal's, and the bare levels the strained film's.", "bare_work_function_eV": 3.74}, "fit": "2 cells of Nb₃Sn(110) on 5 of FeAs₂(010), with [001] along [100], in 75.0 Å² and 184 atoms; the film is strained by −0.9% and −4.3% in the plane and +2.9% along its normal", "values": {"electron_barrier_eV": 0.4, "hole_barrier_eV": 0.93, "work_of_separation_J_per_m2": 4.23, "shortest_distance_across_A": 2.43, "interface_dipole_eV": -1.25}, "standard_errors": {"electron_barrier_eV": 0.2, "hole_barrier_eV": 0.2, "interface_dipole_eV": 0.2}, "definitions": {"electron_barrier_eV": "The substrate's conduction edge less the Fermi level.", "hole_barrier_eV": "The Fermi level less the substrate's valence edge.", "work_of_separation_J_per_m2": "The energy to part the interface into two relaxed slabs, with the film still strained.", "shortest_distance_across_A": "The shortest distance between an atom of the substrate and one of the film.", "interface_dipole_eV": "How far joining raises the film's levels against the substrate's, from where a common vacuum level puts them.", "standard_errors": "Rough allowances for tied endings, a field in a slab, charge in r²SCAN's bands or a semimetal's gap on the k-mesh. They aren't statistical, and leave out the method's own error."}, "search": ["the learned potential PET-MAD, with D3's dispersion, relaxed 30 placings of 3 pairs of endings, and has a work of separation of 4.63 J/m² for this one", "FeAs₂ ends, before relaxing and in one cell of its face, in As, Fe at 0.8 Å, As at 1.6 Å, As at 3.0 Å", "Nb₃Sn ends, before relaxing and in one cell of its face, in Nb₂, Nb₂ at 0.9 Å, Nb₂ at 1.9 Å, Sn₂ at 2.8 Å"], "other_endings": ["in the same DFT with Nb₃Sn ending in Sn, Nb₂ at 0.9 Å, Nb₂ at 1.9 Å, Nb₂ at 2.8 Å (the cut goes through a plane of Sn₂, and leaves it partly filled, with Sn), which ranks 1.44 J/m² behind: electron barrier 0.38 eV, hole barrier 0.94 eV, dipole −0.41 eV and work of separation 2.83 J/m², with a bare work function of 4.56 eV for Nb₃Sn and Nb–As nearest across (its joined cell's furthest atom, of As, moved 1.24 Å; less sure, for charge in r²SCAN's own bands, states deep in a bare slab's gap and a rearranged joined cell)"], "bonding": "shortest distance across 2.43 Å (Nb–Fe, the film's atom first); contacts within 1.17 times their covalent radii and 0.7 Å of both atoms' shortest: Nb–Fe 12.0 per nm² at 2.43–3.27 Å, Nb–As 38.6 per nm² at 2.47–3.10 Å", "structure": {"cell_A": [[0.0, 5.241, 0.0], [-14.318, 0.0, 0.0], [0.0, 0.0, 51.2]], "symbols": "As Fe As As Fe As As Fe As As Fe As As Fe As As Fe As As Fe As As Fe As As Fe As As Fe As As Fe As As Fe As As Fe As As Fe As As Fe As As Fe As As Fe As As Fe As As Fe As As Fe As As Fe As As Fe As As Fe As As Fe As As Fe As As Fe As As Fe As As Fe As As Fe As As Fe As As Fe As As Fe As As Fe As As Fe As As Fe As As Fe As As Fe As As Fe As As Fe As As Fe As Sn Sn Nb Nb Nb Nb Nb Nb Sn Sn Nb Nb Nb Nb Nb Nb Sn Sn Nb Nb Nb Nb Nb Nb Sn Sn Nb Nb Nb Nb Nb Nb Sn Sn Nb Nb Nb Nb Nb Nb Sn Sn Nb Nb Nb Nb Nb Nb Sn Sn Nb Nb Nb Nb Nb Nb Sn Sn Nb Nb Nb Nb Nb Nb", "substrate_atoms": 120, "positions_from_the_learned_potential_A": [[-11.45, 4.29, 6.6], [-10.02, 2.69, 7.56], [-11.45, 0.96, 8.24], [-10.02, 3.56, 9.63], [-11.45, 0.0, 10.42], [-10.02, 1.67, 11.24], [-11.45, 4.31, 12.56], [-10.02, 2.62, 13.37], [-11.45, 0.94, 14.19], [-10.02, 3.56, 15.53], [-11.45, 0.0, 16.35], [-10.02, 1.69, 17.17], [-11.45, 4.31, 18.51], [-10.02, 2.62, 19.33], [-11.45, 0.94, 20.14], [-10.02, 3.56, 21.48], [-11.45, 0.0, 22.3], [-10.02, 1.69, 23.12], [-11.47, 4.28, 24.43], [-10.04, 2.63, 25.33], [-11.48, 0.91, 26.04], [-10.11, 3.7, 27.42], [-11.72, 0.01, 28.14], [-10.39, 1.38, 29.56], [-8.59, 4.29, 6.6], [-7.16, 2.69, 7.56], [-8.59, 0.96, 8.24], [-7.16, 3.56, 9.63], [-8.59, 0.0, 10.42], [-7.16, 1.67, 11.24], [-8.59, 4.31, 12.56], [-7.16, 2.62, 13.37], [-8.59, 0.94, 14.19], [-7.16, 3.56, 15.53], [-8.59, 0.0, 16.35], [-7.16, 1.69, 17.17], [-8.59, 4.31, 18.51], [-7.16, 2.62, 19.33], [-8.59, 0.94, 20.14], [-7.16, 3.56, 21.48], [-8.59, 0.0, 22.3], [-7.16, 1.69, 23.12], [-8.62, 4.32, 24.48], [-7.18, 2.64, 25.3], [-8.62, 0.96, 26.19], [-7.18, 3.87, 27.17], [-8.64, 5.13, 28.37], [-6.97, 3.9, 29.78], [-5.72, 4.29, 6.6], [-4.3, 2.69, 7.56], [-5.72, 0.96, 8.24], [-4.29, 3.56, 9.63], [-5.72, 0.0, 10.42], [-4.29, 1.67, 11.24], [-5.73, 4.31, 12.56], [-4.3, 2.62, 13.37], [-5.73, 0.94, 14.19], [-4.3, 3.56, 15.53], [-5.73, 0.0, 16.35], [-4.3, 1.69, 17.17], [-5.73, 4.31, 18.51], [-4.3, 2.62, 19.33], [-5.73, 0.94, 20.14], [-4.3, 3.56, 21.48], [-5.73, 0.0, 22.3], [-4.3, 1.69, 23.12], [-5.71, 4.3, 24.44], [-4.29, 2.61, 25.29], [-5.71, 0.95, 26.09], [-4.2, 3.61, 27.4], [-5.65, 5.2, 28.19], [-3.96, 1.47, 29.44], [-2.86, 4.29, 6.6], [-1.43, 2.69, 7.56], [-2.86, 0.96, 8.24], [-1.43, 3.56, 9.63], [-2.86, 0.0, 10.42], [-1.43, 1.67, 11.24], [-2.86, 4.31, 12.56], [-1.43, 2.62, 13.37], [-2.86, 0.94, 14.19], [-1.43, 3.56, 15.53], [-2.86, 0.0, 16.35], [-1.43, 1.69, 17.17], [-2.86, 4.31, 18.51], [-1.43, 2.62, 19.33], [-2.86, 0.94, 20.14], [-1.43, 3.56, 21.48], [-2.86, 0.0, 22.3], [-1.43, 1.69, 23.12], [-2.86, 4.29, 24.42], [-1.43, 2.61, 25.22], [-2.84, 0.92, 26.04], [-1.42, 3.61, 27.26], [-2.79, 5.23, 28.17], [-1.28, 1.71, 28.8], [-14.31, 4.29, 6.6], [-12.89, 2.69, 7.56], [-14.31, 0.96, 8.24], [-12.88, 3.56, 9.63], [-14.32, 0.0, 10.42], [-12.88, 1.67, 11.24], [0.0, 4.31, 12.56], [-12.89, 2.62, 13.37], [0.0, 0.94, 14.19], [-12.89, 3.56, 15.53], [0.0, 0.0, 16.35], [-12.89, 1.69, 17.17], [0.0, 4.31, 18.51], [-12.89, 2.62, 19.33], [0.0, 0.94, 20.14], [-12.89, 3.56, 21.48], [0.0, 0.0, 22.3], [-12.89, 1.69, 23.12], [-14.3, 4.28, 24.41], [-12.88, 2.6, 25.25], [-14.29, 0.9, 26.01], [-12.9, 3.35, 27.54], [-0.03, 5.19, 28.11], [-13.95, 3.97, 29.96], [-6.92, 3.98, 44.6], [-3.38, 1.36, 44.6], [-0.55, 1.36, 43.66], [-2.58, 3.98, 43.66], [-5.15, 0.05, 42.65], [-5.14, 2.67, 42.65], [-2.43, 1.36, 41.8], [-0.71, 3.98, 41.79], [-3.36, 3.98, 40.76], [-6.93, 1.36, 40.76], [-4.21, 1.36, 39.81], [-6.08, 3.98, 39.81], [-1.57, 0.05, 38.87], [-1.57, 2.67, 38.87], [-6.07, 1.36, 37.94], [-4.22, 3.98, 37.94], [-6.94, 3.98, 36.95], [-3.36, 1.36, 36.94], [-0.64, 1.36, 35.95], [-2.49, 3.98, 35.95], [-5.14, 0.05, 35.02], [-5.13, 2.67, 35.03], [-2.5, 1.37, 34.07], [-0.67, 3.96, 34.08], [-3.36, 4.01, 33.07], [-6.95, 1.36, 33.16], [-4.3, 1.36, 32.09], [-6.04, 3.99, 32.24], [-1.71, 0.04, 30.9], [-1.62, 2.66, 31.24], [-6.38, 1.3, 30.26], [-4.21, 4.01, 30.13], [-14.08, 3.98, 44.6], [-10.54, 1.36, 44.6], [-7.71, 1.36, 43.66], [-9.74, 3.98, 43.66], [-12.31, 0.05, 42.65], [-12.3, 2.67, 42.65], [-9.59, 1.36, 41.8], [-7.87, 3.98, 41.79], [-10.52, 3.98, 40.76], [-14.09, 1.36, 40.76], [-11.37, 1.36, 39.81], [-13.24, 3.98, 39.81], [-8.73, 0.05, 38.87], [-8.73, 2.67, 38.87], [-13.23, 1.36, 37.94], [-11.38, 3.98, 37.94], [-14.09, 3.98, 36.95], [-10.52, 1.36, 36.94], [-7.8, 1.36, 35.95], [-9.65, 3.98, 35.95], [-12.32, 0.05, 35.02], [-12.33, 2.66, 35.02], [-9.67, 1.37, 34.09], [-7.82, 3.98, 34.11], [-10.5, 3.99, 33.15], [-14.12, 1.31, 33.03], [-11.42, 1.35, 32.1], [-13.11, 3.95, 32.26], [-8.75, 0.05, 31.27], [-8.77, 2.66, 31.32], [-13.11, 1.43, 29.91], [-11.16, 3.92, 30.04]], "relaxed_positions_A": [[-11.45, 4.29, 6.6], [-10.02, 2.69, 7.56], [-11.45, 0.96, 8.24], [-10.02, 3.56, 9.63], [-11.45, 0.0, 10.42], [-10.02, 1.67, 11.24], [-11.45, 4.31, 12.56], [-10.02, 2.62, 13.37], [-11.45, 0.94, 14.19], [-10.02, 3.56, 15.53], [-11.45, 0.0, 16.35], [-10.02, 1.69, 17.17], [-11.45, 4.31, 18.51], [-10.02, 2.62, 19.33], [-11.45, 0.94, 20.14], [-10.02, 3.56, 21.48], [-11.45, 0.0, 22.3], [-10.02, 1.69, 23.12], [-11.46, 4.29, 24.45], [-10.03, 2.61, 25.34], [-11.48, 0.91, 26.08], [-10.09, 3.65, 27.49], [-11.63, -0.01, 28.16], [-10.42, 1.29, 29.64], [-8.59, 4.29, 6.6], [-7.16, 2.69, 7.56], [-8.59, 0.96, 8.24], [-7.16, 3.56, 9.63], [-8.59, 0.0, 10.42], [-7.16, 1.67, 11.24], [-8.59, 4.31, 12.56], [-7.16, 2.62, 13.37], [-8.59, 0.94, 14.19], [-7.16, 3.56, 15.53], [-8.59, 0.0, 16.35], [-7.16, 1.69, 17.17], [-8.59, 4.31, 18.51], [-7.16, 2.62, 19.33], [-8.59, 0.94, 20.14], [-7.16, 3.56, 21.48], [-8.59, 0.0, 22.3], [-7.16, 1.69, 23.12], [-8.62, 4.32, 24.52], [-7.18, 2.62, 25.31], [-8.61, 0.97, 26.25], [-7.14, 3.82, 27.24], [-8.64, 5.08, 28.44], [-6.92, 3.86, 29.84], [-5.72, 4.29, 6.6], [-4.3, 2.69, 7.56], [-5.72, 0.96, 8.24], [-4.29, 3.56, 9.63], [-5.72, 0.0, 10.42], [-4.29, 1.67, 11.24], [-5.73, 4.31, 12.56], [-4.3, 2.62, 13.37], [-5.73, 0.94, 14.19], [-4.3, 3.56, 15.53], [-5.73, 0.0, 16.35], [-4.3, 1.69, 17.17], [-5.73, 4.31, 18.51], [-4.3, 2.62, 19.33], [-5.73, 0.94, 20.14], [-4.3, 3.56, 21.48], [-5.73, 0.0, 22.3], [-4.3, 1.69, 23.12], [-5.71, 4.31, 24.46], [-4.28, 2.61, 25.3], [-5.7, 0.97, 26.13], [-4.2, 3.59, 27.46], [-5.64, 5.2, 28.19], [-3.9, 1.42, 29.54], [-2.86, 4.29, 6.6], [-1.43, 2.69, 7.56], [-2.86, 0.96, 8.24], [-1.43, 3.56, 9.63], [-2.86, 0.0, 10.42], [-1.43, 1.67, 11.24], [-2.86, 4.31, 12.56], [-1.43, 2.62, 13.37], [-2.86, 0.94, 14.19], [-1.43, 3.56, 15.53], [-2.86, 0.0, 16.35], [-1.43, 1.69, 17.17], [-2.86, 4.31, 18.51], [-1.43, 2.62, 19.33], [-2.86, 0.94, 20.14], [-1.43, 3.56, 21.48], [-2.86, 0.0, 22.3], [-1.43, 1.69, 23.12], [-2.86, 4.3, 24.44], [-1.43, 2.61, 25.22], [-2.84, 0.93, 26.07], [-1.45, 3.59, 27.28], [-2.77, 5.24, 28.18], [-1.26, 1.68, 28.82], [-14.31, 4.29, 6.6], [-12.89, 2.69, 7.56], [-14.31, 0.96, 8.24], [-12.88, 3.56, 9.63], [-14.32, 0.0, 10.42], [-12.88, 1.67, 11.24], [0.0, 4.31, 12.56], [-12.89, 2.62, 13.37], [0.0, 0.94, 14.19], [-12.89, 3.56, 15.53], [0.0, 0.0, 16.35], [-12.89, 1.69, 17.17], [0.0, 4.31, 18.51], [-12.89, 2.62, 19.33], [0.0, 0.94, 20.14], [-12.89, 3.56, 21.48], [0.0, 0.0, 22.3], [-12.89, 1.69, 23.12], [-14.3, 4.28, 24.42], [-12.89, 2.59, 25.26], [-14.31, 0.91, 26.03], [-12.87, 3.49, 27.44], [-0.05, 5.17, 28.11], [-13.94, 3.91, 29.96], [-6.92, 3.94, 44.67], [-3.39, 1.32, 44.67], [-0.56, 1.32, 43.74], [-2.59, 3.94, 43.74], [-5.16, 0.01, 42.73], [-5.15, 2.63, 42.73], [-2.44, 1.32, 41.87], [-0.71, 3.94, 41.87], [-3.37, 3.94, 40.84], [-6.94, 1.32, 40.84], [-4.21, 1.32, 39.89], [-6.09, 3.94, 39.89], [-1.57, 0.01, 38.94], [-1.57, 2.63, 38.94], [-6.08, 1.32, 38.02], [-4.22, 3.94, 38.01], [-6.94, 3.94, 37.02], [-3.36, 1.32, 37.02], [-0.64, 1.32, 36.02], [-2.5, 3.94, 36.02], [-5.14, 0.0, 35.07], [-5.14, 2.63, 35.08], [-2.51, 1.35, 34.14], [-0.66, 3.9, 34.14], [-3.36, 3.98, 33.14], [-6.95, 1.34, 33.2], [-4.28, 1.32, 32.17], [-6.04, 3.96, 32.29], [-1.7, -0.0, 30.93], [-1.63, 2.62, 31.29], [-6.34, 1.27, 30.25], [-4.2, 3.97, 30.18], [-14.08, 3.94, 44.67], [-10.55, 1.32, 44.67], [-7.72, 1.32, 43.74], [-9.74, 3.94, 43.74], [-12.31, 0.01, 42.73], [-12.31, 2.63, 42.73], [-9.59, 1.32, 41.87], [-7.87, 3.94, 41.87], [-10.52, 3.94, 40.84], [-14.1, 1.32, 40.84], [-11.37, 1.32, 39.89], [-13.25, 3.94, 39.89], [-8.73, 0.01, 38.94], [-8.73, 2.63, 38.94], [-13.24, 1.32, 38.02], [-11.38, 3.94, 38.01], [-14.1, 3.94, 37.02], [-10.52, 1.32, 37.02], [-7.8, 1.32, 36.02], [-9.66, 3.94, 36.02], [-12.33, 0.01, 35.08], [-12.33, 2.61, 35.07], [-9.68, 1.32, 34.15], [-7.8, 3.96, 34.18], [-10.49, 3.94, 33.21], [-14.12, 1.28, 33.1], [-11.42, 1.31, 32.17], [-13.11, 3.91, 32.29], [-8.73, 0.01, 31.32], [-8.76, 2.64, 31.31], [-13.14, 1.31, 30.05], [-11.19, 3.82, 30.1]], "largest_force_eV_per_A": 0.048}, "notes_on_the_results": {"warnings": ["Alone, the slab of FeAs₂ has states deep in its gap, as a face that isn't fully reconstructed does. Its bare levels, the dipole and the work may therefore be far from a real surface's, and so may the line-up where the crystals hardly bond.", "The Fermi level has reached r²SCAN's own conduction band, whose carriers hold it back, so the barriers are less sure. The edges are read just behind the relaxed atoms.", "The joined cell has rearranged, moving an atom of As in FeAs₂ by 3.3 Å, and another search could end elsewhere."]}, "run_times": ["structure search with the learned potential PET-MAD and D3 (184 atoms): 393 s on 16 vCPUs (AMD EPYC).", "r²SCAN+rVV10 potentials and edges of a bulk crystal in our DFT code (6 atoms): 11 s on 16 vCPUs (AMD EPYC).", "HSE06 band edges of a bulk crystal in our DFT code (6 atoms): 8 s on 16 vCPUs (AMD EPYC).", "r²SCAN+rVV10 relaxation of a slab in our DFT code, 5 runs (64 to 184 atoms): 110 to 3,848 s each on 16 vCPUs (AMD EPYC, Intel Xeon).", "r²SCAN+rVV10 single point of a slab in our DFT code, 5 runs (64 to 184 atoms): 56 to 1,122 s each on 16 vCPUs (AMD EPYC, Intel Xeon)."]}